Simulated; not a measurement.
{"formula": "NaGaPo2", "space_group": "I4/mcm", "property": "Bader charges", "method": {"name": "r²SCAN+rVV10, with Bader's analysis of the density", "program": "our DFT code", "known_error": "In our tests on over 100 crystals, our DFT code's and VASP's mean charges of an element differed by 0.01 e in the median, and by about 0.3 e at most, in perchlorates, where our DFT code's match a calculation with all the electrons."}, "notes": ["A Bader charge is not an oxidation state: in a salt it's usually smaller, and in an alloy it also counts how the atoms share the space.", "Our own script averages the atoms' charges, and gives any maximum of the density on a bond between two like atoms of a non-metal or metalloid to those atoms.", "Electrons between the atoms, as in an electride, count as an atom's unless the density has a maximum there.", "The values leave out spin–orbit coupling.", "The remaining notes are on the crystal's structure and ground state.", "Rough estimates, from structures that learned potentials relaxed, put some other structures of this formula higher, and DFT didn't calculate them.", "Nearly all the compounds of Po from which the hull is built are copies of like elements' compounds, so a missing competing phase is likelier than usual."], "caution": "The crystal's structure or ground state is in some doubt; see the notes after the results.", "structure": {"cell": {"a": 8.357, "c": 6.978}, "sites": [["Na", "4a", 0, 0, 0.25], ["Ga", "4b", 0, 0.5, 0.25], ["Po", "8h", 0.1798, 0.6798, 0]], "relaxed_in": "r²SCAN+rVV10", "starting_structure": "a guess, made by putting other elements into another crystal's structure, with its cell estimated from like compounds, by learned potentials and a fit to DFT's volumes"}, "values": {"mean_charges_e": {"Na": 0.85, "Ga": 0.51, "Po": -0.68}, "mean_basin_volumes_Å3": {"Na": 11.0, "Ga": 18.8, "Po": 46.0}}, "ground_state": {"method": "r²SCAN+rVV10", "program": "our DFT code", "energy_above_hull_meV_per_atom": 0, "magnetic_order": "none"}, "notes_on_the_results": {"notes": ["The remaining notes are on the crystal's structure and ground state.", "The ground state's bands, in r²SCAN+rVV10, touch or overlap only slightly, and that functional can close a real gap.", "Spin–orbit coupling takes the ground state's density of states at the Fermi level from 0.01 to 0.06 per eV per atom."]}, "run_times": {"this_property": ["Our DFT code, r²SCAN+rVV10 single point with Bader charges (8 atoms, 7×7×7 k-mesh): 32 s on 4 vCPUs (Intel Xeon)."]}}